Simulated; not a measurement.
{"formula": "RaCr5Se8", "space_group": "C2/m", "property": "plasma frequency and Fermi velocity", "method": {"name": "r²SCAN", "program": "The DFT code and BoltzTraP2 26.3.1", "known_error": "In our tests on 28 metals, its plasma frequencies missed the measured ones by 13% in the median and were mostly too high, most of all in the magnets Fe and FeSn, at 1.7 and 2.6 times the measured."}, "notes": ["BoltzTraP2 interpolated the bands from 514 irreducible k-points. The sums over the Fermi surface are at 300 K, without spin–orbit coupling. The plasma frequency is Drude's, unscreened. All electrons are taken to have one mean free path λ, which isn't calculated. Correlations that make electrons heavier are left out.", "These are the figures of the magnetic order that is given, and can change much with that order.", "The remaining notes are on the crystal's structure and ground state.", "Nearly all the compounds of Ra from which the hull is built are copies of like elements' compounds, so a missing competing phase is likelier than usual.", "Without a U, r²SCAN can turn an insulating sulfide or selenide with moments into a metal, as r²SCAN did GaV₄S₈ in our tests, though most such metals had no gap in HSE06 either.", "r²SCAN can give a metal moments that are too large, or that the real one lacks, and can choose the wrong order.", "r²SCAN's large moments on Cr made several metals' volumes over 5% too large in our tests."], "structure": {"cell": {"a": 18.728, "b": 3.777, "c": 9, "beta": 104.88}, "sites": [["Ra", "2a", 0, 0, 0], ["Cr", "2d", 0, 0.5, 0.5], ["Cr", "4i", 0.1578, 0, 0.4745], ["Cr", "4i", 0.2037, 0, 0.8331], ["Se", "4i", 0.073, 0, 0.6566], ["Se", "4i", 0.264, 0, 0.3454], ["Se", "4i", 0.3326, 0, 0.0115], ["Se", "4i", 0.4158, 0, 0.6812]], "relaxed_in": "r²SCAN", "starting_structure": "a guess, made by putting other elements into another crystal's structure, with its cell estimated from like compounds, by learned potentials and a fit to DFT's volumes"}, "values": {"plasma_frequency_eV": 1.03, "rms_fermi_velocity_1e5_m_per_s": 1.62, "resistivity_times_mean_free_path_1e-16_ohm_m2": 80.9, "lowest_plasma_frequency_eV": 0.76, "highest_plasma_frequency_eV": 1.36, "resistivity_times_mean_free_path_along_best_axis_1e-16_ohm_m2": 50.0, "resistivity_times_mean_free_path_along_worst_axis_1e-16_ohm_m2": 129, "spin_polarisation_of_current_percent": 100}, "ground_state": {"method": "r²SCAN", "program": "dft", "energy_above_hull_meV_per_atom": 3, "magnetic_order": "ferromagnetic"}, "notes_on_the_results": {"notes": ["The plasma frequency is 1.36 eV along b, 0.88 at 26° from [101] and 0.76 at 13° from [10−1], with a root mean square of 1.03.", "The resistivity times λ is 50.0 × 10⁻¹⁶ Ω m² along b, 107 at 20° from [101] and 129 at 20° from [10−1], with a harmonic mean of 80.9.", "The mean plasma frequency is 1.03 eV for the majority spin and 0.00 eV for the minority spin, which add in squares. In these sums the two spins have 0.34 and 0.00 states per eV and atom. With one relaxation time, the current's spin polarisation is 100%, in favour of the majority spin."]}, "run_times": {"this_property": ["r²SCAN single point with band energies, 6 runs (14 atoms, 360 k-points, spin-polarised): from 2.0 min (bands at 69 k-points) to 3.8 min (bands at 205 k-points) on 16 vCPUs (Intel Xeon), summing to 18 min.", "BoltzTraP2, band interpolation and Boltzmann transport, 3 runs (14 atoms, 6 bands): from 3 s (205 irreducible k-points) to 6 s (514 irreducible k-points) on 4 vCPUs (Intel Xeon), summing to 13 s.", "Together these used 4.8 vCPU-hours."]}}